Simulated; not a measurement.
{"reaction": "RuCp2 + C6H5OH → Ru(OC6H5)Cp + CpH", "site": "C6H5OH stands for a phenolic hydroxyl. The surface is an oxidised carbon mask, or a resist.", "what": "Exchange. It breaks Ru–C and H–O, and makes Ru–O and H–C.", "abbreviations": {"CpH": "cyclopentadiene, C5H6", "Cp": "cyclopentadienyl, C5H5"}, "about": "In area-selective deposition, unwanted growth often starts at a few sites or flaws of the surface that should stay bare. This is one first reaction at such a site, of a precursor, a fragment of one, an inhibitor, a co-reactant or a by-product. The second reactant is a small molecule that stands for one site of a surface, and its other groups only cap the bonds that would go on into the solid. It's free in the gas, so it lacks the solid's stiffness, crowding and neighbouring sites, and a cap that bends round and binds can set a value or a trend. Each molecule is taken as a monomer, though some dimerise, as many of Al's do. The entropies and rates are those of two free molecules, so they don't give a chance of sticking to a surface. The reaction was listed by rule, so the same pair may react faster in another way, and its molecules may never have been made. A complex may be held by a cap, and needn't be the lowest. Formulas show which atoms were joined at the start, and no multiple bonds.", "method": {"program": "PySCF 2.15.1, in Gaussian basis sets with density fitting. Elements beyond Kr have scalar-relativistic core potentials, and lighter ones no relativity.", "search": "The learned potential OrbMol-v2 searched each molecule's shapes, conformers and spins. It sought the path from random guesses with the bonds half made, and by drawing the free molecules together, and followed each saddle down on both sides. Isomers of one complex are taken to interconvert freely.", "structures": "The lowest few forms of each molecule and the lowest path's saddles were relaxed in ωB97X-D3(BJ), in def2-TZVP with def2-SVP on C and H. So were that path's intermediates, and the reactants' complex and the deepest one where the potential binds them by over 34 kJ/mol, in one whole spin. That functional also gave the harmonic vibrations (by finite differences), the dipoles, the Mayer bond orders and the Hirshfeld charges, whose free atoms are spherical, spin-restricted Hartree–Fock ones.", "energies": "Single points on those structures in def2-TZVPD, with no counterpoise correction. ωB97M-V is the main method, and each molecule has the spin that is lowest in it. Open shells are unrestricted, and so is a singlet saddle, pair's complex or molecule with a partly filled d shell, where ωB97X-D3(BJ) finds that lower. Those states were tested for stability only in that functional, from which the others start. The d⁰ molecules of Cr, Ru and Os were tested too, unless a doubt says otherwise, but are taken as open shells only where all four functionals prefer that by 8 kJ/mol or more, since exact exchange favours it. Other singlet molecules are restricted and untested. r²SCAN has no exact exchange, and usually puts barriers too low. Spin–orbit coupling is left out, but for the levels of free O, OH and halogen atoms, which are from separate first-order PBE0 runs in our DFT code.", "thermal_terms": "Ideal gases at 1 bar, of rigid rotors with unscaled harmonic vibrations, each in one conformer. The entropy of modes under about 100 cm⁻¹ is damped by Grimme's formula. All the methods share these terms.", "rates": "Transition-state theory from the free reactants over each saddle, with Eckart's tunnelling. That is in series with their meeting, as hard spheres 5 Å across, and with the products' parting, by detailed balance with such a meeting (or for a single product, with its falling apart at kT/h). They're forward rates, in the limit of high pressure, with any complex in a steady state. An error of 10 kJ/mol changes one eightfold at 300 °C. The shared entropies' error can be tenfold too, and isn't in the spread."}, "known_errors": ["Against measurements on small molecules, ωB97M-V missed three of our five marks. Its reaction enthalpies are off by 7 kJ/mol on average (8%) in 27 cases with no transition metal, which passed, and by 20 (24%) in 14 with one, which missed. Its 16 rates of abstraction are off threefold on average, which passed. Its 12 other rates are off twentyfold, and their changes between like cases by 106%, which missed. The worst are its only two of transition metals: Ti(NMe2)4 with NH3 is ten million times too slow, for no known reason, and Fe(CO)4 with H2, which changes spin, 20,000 times too fast. Its 20 activation energies are off by 7 kJ/mol (42%), which missed. In that order CCSD(T), which lacks that Ti case, is off by 6%, 16%, elevenfold, eightfold and 21%. Four more cases have no calculated rate. Nearly all the rates are of silanes and germanes, and none is of Mo, W, Ru, Rh or Ir, nor of an exchange between centres, a silylation, an addition to an oxo or a transfer of O.", "In 47 random cases with a rate, most of them small, a separate search from other random starts gave one over ten times higher in 1 (2%), by 300,000 times, and over ten times lower in 2.", "DFT refines only the potential's lowest saddle for a stage, unless that fails. ", "No site's model was checked against a measurement on a surface. So a small difference between two sites may be chance."], "molecules": {"RuCp2": {"spin": "singlet", "reacting_bonds": ["Ru–C 2.17 Å, order 0.49; summed over that group's 5 donor atoms, 2.44"], "charges_e": ["Ru +0.30"], "dipole_D": 0.0, "symmetry_number": 10}, "C6H5OH": {"spin": "singlet", "reacting_bonds": ["H–O 0.96 Å, order 0.96"], "dipole_D": 1.35, "symmetry_number": 1}, "Ru(OC6H5)Cp": {"spin": "singlet", "reacting_bonds": ["Ru–O 2.03 Å, order 0.56"], "charges_e": ["Ru +0.34"], "dipole_D": 2.66, "symmetry_number": 1}, "CpH": {"spin": "singlet", "reacting_bonds": ["H–C 1.11 Å, order 0.92"], "dipole_D": 0.49, "symmetry_number": 2}}, "reaction_enthalpy_at_298_K_kJ_mol": {"ωB97M-V": 230.8, "PW6B95-D3(BJ)": 230.9, "PBE0-D3(BJ)": 230.2, "r²SCAN-D4": 213.2, "range": "17.7 kJ/mol, 8% of their mean size", "signs": "agree"}, "of_which_zero_point_kJ_mol": -8.0, "reaction_entropy_at_298_K_J_mol_K": 32.3, "ωB97M-V_reaction_free_energy_at_1_bar_kJ_mol": {"100 °C": 219.2, "200 °C": 216.7, "300 °C": 214.3, "400 °C": 212.0}, "paths": [{"whole_spin": "singlet", "tries": 208, "path": "The lowest found. A lower one may exist.", "stages": [{"saddle_between": "the reactants' complex and the products' complex, by descents on the potential, whose saddle is like this one", "imaginary_mode_cm-1": "1237i", "enthalpy_over_the_free_reactants_at_298_K_kJ_mol": {"ωB97M-V": 188.3, "PW6B95-D3(BJ)": 188.3, "PBE0-D3(BJ)": 175.0, "r²SCAN-D4": 152.3, "range": "36.0 kJ/mol, 20% of their mean size", "signs": "agree"}, "of_which_zero_point_kJ_mol": -13.2, "entropy_at_298_K_J_mol_K": -157.6, "parting": ["Ru–C 2.18 Å, order 0.46; summed over that group's 5 donor atoms, 1.32", "H–O 1.27 Å, order 0.35"], "forming": ["Ru–O 2.11 Å, order 0.35", "H–C 1.32 Å, order 0.55"], "charge_on_the_first_reactants_atoms_e": 0.16, "structure_Å": "Ru 0.00 0.00 0.00; C 0.73 2.01 -0.19; H 1.38 2.47 0.56; C -0.69 2.03 -0.17; H -1.31 2.54 0.57; C -1.16 1.24 -1.28; H -2.20 1.07 -1.55; C -0.01 0.74 -1.97; H -0.02 0.10 -2.85; C 1.17 1.20 -1.28; H 2.20 0.99 -1.56; C -1.78 -1.52 0.83; H -2.75 -1.02 0.94; C -1.13 -1.81 -0.43; H -1.58 -1.72 -1.41; C 0.11 -2.42 -0.12; H 0.80 -2.84 -0.85; C 0.18 -2.66 1.33; H 0.69 -3.52 1.77; C -1.05 -2.11 1.86; H -1.31 -2.07 2.92; O 1.33 -0.44 1.57; H 0.93 -1.64 1.70; C 1.37 0.31 2.71; C 2.58 0.41 3.41; H 3.47 -0.09 3.01; C 2.65 1.15 4.59; H 3.60 1.23 5.13; C 1.52 1.80 5.09; H 1.57 2.38 6.01; C 0.31 1.69 4.40; H -0.59 2.19 4.78; C 0.23 0.95 3.22; H -0.71 0.85 2.67"}], "lowest_complexes_found": [{"what": "the reactants' complex", "enthalpy_over_the_free_reactants_at_298_K_kJ_mol": {"ωB97M-V": -32.6, "PW6B95-D3(BJ)": -31.4, "PBE0-D3(BJ)": -32.4, "r²SCAN-D4": -32.7, "range": "1.3 kJ/mol, 4% of their mean size", "signs": "agree"}, "entropy_at_298_K_J_mol_K": -154.0, "parting": ["Ru–C 2.16 Å, order 0.49; summed over that group's 5 donor atoms, 2.49", "H–O 0.97 Å, order 0.91"], "forming": ["Ru–O 3.58 Å, order 0.00", "H–C 2.54 Å, order 0.00"], "charge_on_the_first_reactants_atoms_e": 0.06}]}], "rates": {"°C": [100, 200, 300, 400], "log10_rate_constant_cm3_per_molecule_and_s": {"ωB97M-V": [-41.2, -35.5, -31.9, -29.3], "PW6B95-D3(BJ)": [-41.2, -35.5, -31.9, -29.3], "PBE0-D3(BJ)": [-40.2, -34.1, -30.7, -28.2], "r²SCAN-D4": [-37.8, -31.8, -28.6, -26.5], "range": [3.4, 3.7, 3.3, 2.8]}, "ωB97M-V_log10_chance_per_collision": [-31.6, -26.0, -22.4, -19.8], "ωB97M-V_limited_at_300_°C_by": "a saddle", "ωB97M-V_tunnelling_factor_at_the_highest_saddle": [1.0, 1.0, 1.0, 1.0]}, "doubts": ["Some of these results are doubtful; see the notes after them."], "notes_on_the_results": {"doubts": ["In the product the new group has bent back and binds the metal again (Ru–C 2.27 Å, order 0.22; Ru–C 2.28 Å, order 0.36), which lowers its enthalpy and entropy. A surface may not allow that, unless it's by a neighbouring group of the site itself."]}, "run_times": ["search over shapes, conformers and spins, with the learned potential OrbMol-v2, 4 runs (11 to 23 atoms): 20 to 160 s each on 4 vCPUs (AMD EPYC, Intel Xeon).", "ωB97X-D3(BJ) relaxations and vibrations, and single points in four functionals, in PySCF, 2 runs (21 to 23 atoms): 1,878 to 5,931 s each on 8 vCPUs (AMD EPYC).", "ωB97X-D3(BJ) relaxations and vibrations, and single points in four functionals, in PySCF, 2 runs (11 to 13 atoms): 154 to 454 s each on 4 vCPUs (AMD EPYC, Intel Xeon).", "search for a reaction's path, with the learned potential OrbMol-v2, 2 runs (34 atoms): 1,040 to 1,547 s each on 16 vCPUs (Intel Xeon).", "ωB97X-D3(BJ) saddle search and vibrations, and single points in four functionals, in PySCF (34 atoms): 5,773 s on 16 vCPUs (AMD EPYC).", "ωB97X-D3(BJ) relaxation of a complex, its vibrations, and single points in four functionals, in PySCF (34 atoms): 8,173 s on 16 vCPUs (AMD EPYC)."]}